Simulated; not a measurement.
{"series": "Wet etching by water, helped by NH₄⁺, with 3 further water molecules: Si–NHSiH₃, with OH or F on the centre", "what_changes": "the number of F groups on the centre", "about": "These values are gathered from the members' own records, and the series may have further members that aren't given here. A pair of members is compared in the methods that have both. The methods disagree on it if two put it in opposite orders, each by more than any stated margin, and it's otherwise too close to tell if one is within that margin. Signs are counted likewise. A percentage is null where the mean size is within the margin. Agreement between methods doesn't show that they're right.", "quantities": [{"quantity": "the free-energy barrier at 25 °C, in kJ/mol, as the largest rise from the separate reactants, their complex or an intermediate", "methods_and_checks": ["Each cluster is a free molecule, whose name gives the bond that breaks after a dash, or as atoms 1 and 2 of its SMILES, and one step's rate isn't a film's etch rate. The functionals' values are def2-TZVPD single points by PySCF 2.15.1, in SMD water unless another continuum is named, on B3LYP-D4's structures, which a learned potential proposed, and with B3LYP-D4's vibrations. Any CCSD(T) is Psi4 1.11's DLPNO, with MP2's correction to the basis limit and ωB97M-V's solvation. The separate reactants are the cluster alone, and the etchant with its waters, each at 1 mol/L but for water, which is pure. Every method's barrier is along the path whose top is the lowest found by ωB97M-V, though it may start from a minimum beside that path, and every method's highest free energy is on that same path, which needn't be the lowest by the other methods. These calculations missed their check against measurements. ωB97M-V's barriers are 13 kJ/mol (17%) off on average for molecules in water, and order 49 of 53 clearly different pairs rightly, but its differences are about as far off as the measured ones are large. Against films' etch rates it's 27 kJ/mol (30%) off for Si, Ge and their compounds, and 44 (54%) too low for metals' oxides. It orders only 24 of 35 clear pairs of films rightly, and wrongly makes nitride faster than silica in dilute HF, and Ge slower than Si in H₂O₂.", "Water's own path also runs in such a bath, so a barrier above water's doesn't mean that this etchant slows the step."], "members": [{"member": "Si(OH)₃–NHSiH₃", "note": "Associative.", "ωB97M-V": 79.6, "PBE0-D3(BJ)": 72.0, "r²SCAN-D4": 58.8, "LC-ωPBE-D3(BJ)": 79.5, "ωB97M-V in C-PCM": 81.9}, {"member": "SiF₃–NHSiH₃", "note": "Associative.", "ωB97M-V": 40.0, "PBE0-D3(BJ)": 39.6, "r²SCAN-D4": 32.0, "LC-ωPBE-D3(BJ)": 43.9, "ωB97M-V in C-PCM": 52.6}], "agreement": {"margin": 4.0, "all methods": {"on_each_member's_sign": {"agree": 2, "disagree": 0}, "on_each_pair's_order": {"agree": 1, "disagree": 0}}, "PBE0-D3(BJ) against ωB97M-V": {"on_each_member's_sign": {"agree": 2, "disagree": 0}, "on_each_pair's_order": {"agree": 1, "disagree": 0}, "mean_difference": -4.0, "mean_absolute_difference_as_percent_of_the_mean_size": 6.7, "mean_absolute_difference_in_changes_between_members_as_percent_of_their_mean_size": 18.2}, "r²SCAN-D4 against ωB97M-V": {"on_each_member's_sign": {"agree": 2, "disagree": 0}, "on_each_pair's_order": {"agree": 1, "disagree": 0}, "mean_difference": -14.4, "mean_absolute_difference_as_percent_of_the_mean_size": 24.1, "mean_absolute_difference_in_changes_between_members_as_percent_of_their_mean_size": 32.3}, "LC-ωPBE-D3(BJ) against ωB97M-V": {"on_each_member's_sign": {"agree": 2, "disagree": 0}, "on_each_pair's_order": {"agree": 1, "disagree": 0}, "mean_difference": 1.9, "mean_absolute_difference_as_percent_of_the_mean_size": 3.3, "mean_absolute_difference_in_changes_between_members_as_percent_of_their_mean_size": 10.1}, "ωB97M-V in C-PCM against ωB97M-V": {"on_each_member's_sign": {"agree": 2, "disagree": 0}, "on_each_pair's_order": {"agree": 1, "disagree": 0}, "mean_difference": 7.45, "mean_absolute_difference_as_percent_of_the_mean_size": 12.5, "mean_absolute_difference_in_changes_between_members_as_percent_of_their_mean_size": 26.0}}}, {"quantity": "the path's highest free energy above the separate reactants at 25 °C, in kJ/mol", "methods_and_checks": ["Each cluster is a free molecule, whose name gives the bond that breaks after a dash, or as atoms 1 and 2 of its SMILES, and one step's rate isn't a film's etch rate. The functionals' values are def2-TZVPD single points by PySCF 2.15.1, in SMD water unless another continuum is named, on B3LYP-D4's structures, which a learned potential proposed, and with B3LYP-D4's vibrations. Any CCSD(T) is Psi4 1.11's DLPNO, with MP2's correction to the basis limit and ωB97M-V's solvation. The separate reactants are the cluster alone, and the etchant with its waters, each at 1 mol/L but for water, which is pure. Every method's barrier is along the path whose top is the lowest found by ωB97M-V, though it may start from a minimum beside that path, and every method's highest free energy is on that same path, which needn't be the lowest by the other methods. These calculations missed their check against measurements. ωB97M-V's barriers are 13 kJ/mol (17%) off on average for molecules in water, and order 49 of 53 clearly different pairs rightly, but its differences are about as far off as the measured ones are large. Against films' etch rates it's 27 kJ/mol (30%) off for Si, Ge and their compounds, and 44 (54%) too low for metals' oxides. It orders only 24 of 35 clear pairs of films rightly, and wrongly makes nitride faster than silica in dilute HF, and Ge slower than Si in H₂O₂.", "Water's own path also runs in such a bath, so a barrier above water's doesn't mean that this etchant slows the step."], "members": [{"member": "Si(OH)₃–NHSiH₃", "ωB97M-V": 79.6, "PBE0-D3(BJ)": 72.0, "r²SCAN-D4": 58.8, "LC-ωPBE-D3(BJ)": 79.5, "ωB97M-V in C-PCM": 81.9}, {"member": "SiF₃–NHSiH₃", "ωB97M-V": 40.0, "PBE0-D3(BJ)": 39.6, "r²SCAN-D4": 32.0, "LC-ωPBE-D3(BJ)": 43.9, "ωB97M-V in C-PCM": 52.6}], "agreement": {"margin": 4.0, "all methods": {"on_each_member's_sign": {"agree": 2, "disagree": 0}, "on_each_pair's_order": {"agree": 1, "disagree": 0}}, "PBE0-D3(BJ) against ωB97M-V": {"on_each_member's_sign": {"agree": 2, "disagree": 0}, "on_each_pair's_order": {"agree": 1, "disagree": 0}, "mean_difference": -4.0, "mean_absolute_difference_as_percent_of_the_mean_size": 6.7, "mean_absolute_difference_in_changes_between_members_as_percent_of_their_mean_size": 18.2}, "r²SCAN-D4 against ωB97M-V": {"on_each_member's_sign": {"agree": 2, "disagree": 0}, "on_each_pair's_order": {"agree": 1, "disagree": 0}, "mean_difference": -14.4, "mean_absolute_difference_as_percent_of_the_mean_size": 24.1, "mean_absolute_difference_in_changes_between_members_as_percent_of_their_mean_size": 32.3}, "LC-ωPBE-D3(BJ) against ωB97M-V": {"on_each_member's_sign": {"agree": 2, "disagree": 0}, "on_each_pair's_order": {"agree": 1, "disagree": 0}, "mean_difference": 1.9, "mean_absolute_difference_as_percent_of_the_mean_size": 3.3, "mean_absolute_difference_in_changes_between_members_as_percent_of_their_mean_size": 10.1}, "ωB97M-V in C-PCM against ωB97M-V": {"on_each_member's_sign": {"agree": 2, "disagree": 0}, "on_each_pair's_order": {"agree": 1, "disagree": 0}, "mean_difference": 7.45, "mean_absolute_difference_as_percent_of_the_mean_size": 12.5, "mean_absolute_difference_in_changes_between_members_as_percent_of_their_mean_size": 26.0}}}]}